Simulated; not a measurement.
{"material": "P6₃/mmc Co(0001) on R-3 MgTiO₃(0001)", "family": "metals on semiconductors and insulators", "design": {"substrate": "MgTiO3", "film": "Co", "fit": 1}, "method": "One abrupt interface between two stoichiometric slabs in vacuum, at 0 K, with the film strained to the substrate. Indices are on the axes of each space group's standard setting. Each crystal was relaxed beforehand in r²SCAN+rVV10 in VASP. The learned potential PET-MAD ranked its faces and endings, and with D3 chose the arrangement, and but for magnetic metals and some other magnets set the film's thinning and inner displacements and each slab's far face, which DFT holds as they are. r²SCAN+rVV10 in our DFT code (PAW, 480 eV, dipole correction) relaxed up to 6 Å on each side of the interface, and the same atoms of each slab alone, for up to three pairs of endings. The values are those of the pair with the highest work of separation less the cost of its two cuts, which is the potential's less what the bare slabs gain in DFT. Band edges are those of the unstrained bulk crystals in HSE06, plus any spin–orbit shift from r²SCAN in VASP, lined up by the atoms' potentials in each slab's middle, and followed to the interface along any field there.", "check_against_measurements": {"summary": "The barriers were compared with published measurements on 249 pairs, whatever face was measured and with a pair's two barriers related by its measured gap, and were 0.45 eV off for electrons and 0.53 for holes (root mean square), with the largest misses on wide gaps. Their differences between two substrates under one metal beat predicting none, though for electrons only narrowly without the gaps of over 5 eV, but those between two metals on one substrate didn't: they were 0.44 eV off against 0.38, though 70% of those measured at 0.2 eV or more had the right sign. The works were compared with those of 62 pairs, mostly from liquid drops on ceramics or glass and then raised by 28% (the median by which the solid metals' calculated surface energies exceed their liquids' measured surface tensions), and were 0.76 J/m² too high on average, most of all on nitrides, SiC and diamond, and their differences were worse than predicting none (1.04 against 0.54 J/m²). The dipole is unchecked. Where two metals' barriers were calculated to differ by 0.65 eV or more, the measured difference was typically a third of that, so a ranking of metals is the calculation's, and may not hold in real contacts. The 25 electron barriers that were calculated at 0.6 eV or less, with 1.5 eV or more for holes, were 0.5 eV too low on average. About a fifth of the library was added after this comparison: most of its magnets, ordered alloys and semimetals, every crystal of over 24 atoms, and those with Pr, Nd or a noble gas. Eleven electron barriers with those metals, seven of them Cr's, were then 0.77 eV off, or 0.43 without Cr on BN, which was 2.2 eV too low. Three more were stopped unfinished.", "properties": {"electron barrier": {"bar": "missed, with an error in a change of substrate of 0.63 eV, against a bar of 0.40 and 1.31 for predicting no change", "least_change_taken_as_resolved": "0.65 eV"}, "hole barrier": {"bar": "missed, with an error in a change of substrate of 0.80 eV, against a bar of 0.40 and 1.71 for predicting no change", "least_change_taken_as_resolved": "0.8 eV"}}, "failed": {"a barrier's change between two metals on one substrate": "an error of 0.44 eV, against a bar of 0.40 and 0.38 for predicting no change", "work of separation": "an error in a change of 1.04 J/m², against a bar of 0.45 and 0.54 for predicting no change"}}, "known_limit": "Against measurements of liquid metals on crystals with a gap, this method's works of separation did worse than predicting no change. They are those of ideal, clean faces, and can be many times the measured ones, above all on diamond, SiC and nitrides. Our DFT code often warns that a k-mesh, which is shifted off Γ, lacks the crystal's symmetry. For 107 bulk crystals with that warning, the HSE06 gaps were within 0.1 eV of VASP's. Its effect on the slabs is untested.", "warnings": ["Nothing tests how far the two crystals would react in time, or whether this interface could be grown. Other faces, endings or oxygen contents can give very different values."], "substrate": {"formula": "MgTiO3", "space_group": "R-3", "lattice_lengths_A": [5.045, 5.045, 13.805], "face": "(0001)", "cells_in_the_ending": 1, "outer_planes_before_relaxing": "Mg, O₃ at 0.9 Å, Ti at 1.7 Å, Ti at 2.3 Å", "on_the_relaxed_bare_face": "each element's outermost atom lies at a depth of 0.0 Å for Mg, 0.3 Å for O and 1.1 Å for Ti", "hse06_gap_eV": 5.27, "r2scan_rvv10_gap_without_spin_orbit_coupling_eV": 4.02, "spin_orbit_coupling_included": false, "bare_ionisation_energy_eV": 6.84, "bare_electron_affinity_eV": 1.57}, "film": {"formula": "Co", "space_group": "P6_3/mmc", "lattice_lengths_A": [2.466, 2.466, 4.003], "face": "(0001)", "cells_in_the_ending": 1, "outer_planes_before_relaxing": "Co, Co at 2.0 Å", "note": "The lattice lengths are the unstrained crystal's, and the bare levels the strained film's.", "bare_work_function_eV": 4.95}, "fit": "4 cells of Co(0001) on 1 of MgTiO₃(0001), with [1-210] along [1-210], in 22.0 Å² and 64 atoms; the film is strained by +2.3% and +2.3% in the plane and −2.5% along its normal", "values": {"electron_barrier_eV": 1.95, "hole_barrier_eV": 3.31, "work_of_separation_J_per_m2": 0.84, "shortest_distance_across_A": 2.74, "interface_dipole_eV": 1.43}, "standard_errors": {}, "definitions": {"electron_barrier_eV": "The substrate's conduction edge less the Fermi level.", "hole_barrier_eV": "The Fermi level less the substrate's valence edge.", "work_of_separation_J_per_m2": "The energy to part the interface into two relaxed slabs, with the film still strained.", "shortest_distance_across_A": "The shortest distance between an atom of the substrate and one of the film.", "interface_dipole_eV": "How far joining raises the film's levels against the substrate's, from where a common vacuum level puts them."}, "search": ["the learned potential PET-MAD, with D3's dispersion, relaxed 32 placings, and has a work of separation of 1.01 J/m² for this one", "MgTiO₃ ends, before relaxing and in one cell of its face, in Mg, O₃ at 0.9 Å, Ti at 1.7 Å, Ti at 2.3 Å", "Co ends, before relaxing and in one cell of its face, in Co, Co at 2.0 Å", "the potential has no spin, and was given Ni in place of Co", "in the search, ferromagnetic Co kept its bulk's structure throughout"], "other_endings": [], "bonding": "shortest distance across 2.74 Å (Co–Mg, the film's atom first); contacts within 1.17 times their covalent radii and 0.7 Å of both atoms' shortest: Co–Mg 13.6 per nm² at 2.74–2.76 Å", "structure": {"cell_A": [[5.045, 0.0, 0.0], [-2.522, 4.369, 0.0], [0.0, 0.0, 43.2]], "symbols": "Mg O O O Ti Ti O O O Mg Mg O O O Ti Ti O O O Mg Mg O O O Ti Ti O O O Mg Mg O O O Ti Ti O O O Mg Co Co Co Co Co Co Co Co Co Co Co Co Co Co Co Co Co Co Co Co Co Co Co Co", "substrate_atoms": 40, "positions_from_the_learned_potential_A": [[2.52, 4.37, 7.2], [1.63, 2.73, 7.53], [4.07, 1.59, 7.52], [1.86, 0.05, 7.53], [-0.0, 2.91, 8.35], [2.52, 1.46, 8.86], [0.85, 1.59, 9.72], [-1.57, 2.84, 9.72], [0.72, 4.31, 9.72], [5.04, 0.0, 10.67], [-0.0, 2.91, 11.22], [4.2, 1.29, 12.14], [1.54, 0.08, 12.14], [1.83, 2.99, 12.14], [2.52, 1.46, 12.94], [2.52, 4.37, 13.56], [3.36, 0.17, 14.36], [0.98, 1.37, 14.36], [3.22, 2.83, 14.36], [-0.0, 2.91, 15.25], [2.52, 1.46, 15.84], [-0.84, 4.2, 16.74], [1.54, 3.0, 16.74], [-0.7, 1.54, 16.74], [0.0, 0.0, 17.54], [-0.0, 2.91, 18.16], [-1.68, 3.08, 18.96], [0.98, 4.28, 18.96], [0.7, 1.37, 18.96], [2.52, 1.46, 19.87], [0.0, 0.0, 20.44], [1.68, 2.77, 21.37], [4.08, 1.53, 21.37], [1.81, 0.06, 21.37], [0.0, 2.91, 22.25], [2.52, 1.46, 22.72], [0.89, 1.65, 23.58], [-1.54, 2.77, 23.58], [0.66, 4.32, 23.57], [0.0, 0.0, 23.99], [1.3, 0.74, 36.0], [-1.23, 3.65, 34.05], [1.3, 0.74, 32.1], [-1.23, 3.65, 30.15], [1.3, 0.74, 28.2], [-1.23, 3.65, 26.25], [2.56, 2.92, 36.0], [2.56, 1.47, 34.05], [2.56, 2.92, 32.1], [2.56, 1.47, 30.15], [2.56, 2.92, 28.2], [2.56, 1.47, 26.25], [3.82, 0.74, 36.0], [1.3, 3.65, 34.05], [3.82, 0.74, 32.1], [1.3, 3.65, 30.15], [3.82, 0.74, 28.2], [1.3, 3.65, 26.25], [0.04, 2.92, 36.0], [0.04, 1.47, 34.05], [0.04, 2.92, 32.1], [0.04, 1.47, 30.15], [0.04, 2.92, 28.2], [0.04, 1.47, 26.25]], "relaxed_positions_A": [[2.52, 4.37, 7.2], [1.63, 2.73, 7.53], [4.07, 1.59, 7.52], [1.86, 0.05, 7.53], [-0.0, 2.91, 8.35], [2.52, 1.46, 8.86], [0.85, 1.59, 9.72], [-1.57, 2.84, 9.72], [0.72, 4.31, 9.72], [5.04, 0.0, 10.67], [-0.0, 2.91, 11.22], [4.2, 1.29, 12.14], [1.54, 0.08, 12.14], [1.83, 2.99, 12.14], [2.52, 1.46, 12.94], [2.52, 4.37, 13.56], [3.36, 0.17, 14.36], [0.98, 1.37, 14.36], [3.22, 2.83, 14.36], [0.0, 2.91, 15.25], [2.52, 1.46, 15.84], [-0.84, 4.2, 16.74], [1.54, 3.0, 16.74], [-0.7, 1.54, 16.74], [0.0, 0.0, 17.54], [0.0, 2.91, 18.16], [-1.68, 3.08, 18.96], [0.98, 4.28, 18.96], [0.7, 1.37, 18.96], [2.52, 1.46, 19.86], [0.0, -0.0, 20.43], [1.67, 2.77, 21.36], [4.09, 1.53, 21.36], [1.81, 0.06, 21.36], [0.0, 2.91, 22.24], [2.52, 1.45, 22.71], [0.89, 1.64, 23.56], [-1.54, 2.77, 23.56], [0.66, 4.32, 23.56], [0.0, -0.0, 23.97], [1.29, 0.74, 36.05], [-1.23, 3.65, 34.1], [1.29, 0.74, 32.15], [-1.24, 3.65, 30.2], [1.31, 0.72, 28.17], [-1.24, 3.6, 26.3], [2.55, 2.92, 36.05], [2.55, 1.46, 34.1], [2.55, 2.92, 32.15], [2.54, 1.47, 30.21], [2.55, 2.91, 28.17], [2.56, 1.46, 26.27], [3.81, 0.74, 36.05], [1.29, 3.65, 34.1], [3.81, 0.74, 32.15], [1.28, 3.65, 30.2], [3.83, 0.74, 28.17], [1.26, 3.68, 26.3], [0.03, 2.92, 36.05], [0.03, 1.46, 34.1], [0.03, 2.92, 32.15], [0.02, 1.47, 30.2], [0.04, 2.91, 28.19], [0.08, 1.48, 26.29]], "largest_force_eV_per_A": 0.042}, "run_times": ["structure search with the learned potential PET-MAD and D3 (64 atoms): 94 s on 16 vCPUs (Intel Xeon).", "r²SCAN+rVV10 potentials and edges of a bulk crystal in our DFT code (10 atoms): 5 s on 16 vCPUs (AMD EPYC).", "HSE06 band edges of a bulk crystal in our DFT code (10 atoms): 7 s on 16 vCPUs (AMD EPYC).", "r²SCAN+rVV10 relaxation of a slab in our DFT code, 3 runs (24 to 64 atoms): 38 to 343 s each on 16 vCPUs (AMD EPYC, Intel Xeon).", "r²SCAN+rVV10 single point of a slab in our DFT code, 3 runs (24 to 64 atoms): 56 to 277 s each on 16 vCPUs (AMD EPYC, Intel Xeon)."]}